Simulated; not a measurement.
{"formula": "Zr5Mn4Ni", "space_group": "P4/mmm", "property": "Bader charges", "method": {"name": "r²SCAN, with Bader's analysis of the density", "program": "our DFT code", "known_error": "In our tests on over 100 crystals, our DFT code's and VASP's mean charges of an element differed by 0.01 e in the median, and by about 0.3 e at most, in perchlorates, where our DFT code's match a calculation with all the electrons."}, "notes": ["Sites are numbered by element in the order of the structure's list, and are given only where an element's atoms differ by 0.05 e or more.", "A Bader charge is not an oxidation state: in a salt it's usually smaller, and in an alloy it also counts how the atoms share the space.", "Our own script averages the atoms' charges, and gives any maximum of the density on a bond between two like atoms of a non-metal or metalloid to those atoms.", "Electrons between the atoms, as in an electride, count as an atom's unless the density has a maximum there.", "The remaining notes are on the crystal's structure and ground state.", "r²SCAN can give a metal moments that are too large, or that the real one lacks, and can choose the wrong order.", "r²SCAN's large moments on Mn made several metals' volumes over 5% too large in our tests."], "caution": "The crystal's structure or ground state is in some doubt; see the notes after the results.", "structure": {"cell": {"a": 3.09, "c": 19.211}, "sites": [["Zr", "1a", 0, 0, 0], ["Zr", "2g", 0, 0, 0.2056], ["Zr", "2g", 0, 0, 0.4116], ["Mn", "2h", 0.5, 0.5, 0.1044], ["Mn", "2h", 0.5, 0.5, 0.3099], ["Ni", "1d", 0.5, 0.5, 0.5]], "relaxed_in": "r²SCAN", "starting_structure": "a guess, made by putting other elements into a known structure and scaling its cell"}, "values": {"mean_charges_e": {"Zr": 0.86, "Mn": -0.75, "Ni": -1.34}, "charges_of_unlike_sites_e": {"Zr1": 0.81, "Zr2": 0.73, "Zr3": 1.03, "Mn1": -0.78, "Mn2": -0.71}, "mean_basin_volumes_Å3": {"Zr": 17.3, "Mn": 19.7, "Ni": 18.2}}, "ground_state": {"method": "r²SCAN", "program": "our DFT code", "energy_above_hull_meV_per_atom": 115, "magnetic_order": "ferrimagnetic", "kind_of_order_is_decided_in_this_method": false}, "notes_on_the_results": {"notes": ["The remaining notes are on the crystal's structure and ground state.", "The crystal's relaxation moved far from the starting structure.", "The magnetic order is undecided, since the lowest states are too close to rank with confidence.", "Against the structure on which the magnetic orders were first compared, the lowest one's relaxation strains the crystal by up to 2.7%."]}, "run_times": {"this_property": ["Our DFT code, r²SCAN single point with Bader charges (10 atoms, 484 k-points, spin-polarised): 23 s on 16 vCPUs (AMD EPYC)."]}}